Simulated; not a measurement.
{"series": "Ions by the loss of X from TiCl2X, in the gas", "what_changes": "the ligand X", "about": "These values are gathered from the members' own records, and the series may have further members that aren't given here. A pair of members is compared in the methods that have both. The methods disagree on it if two put it in opposite orders, each by more than any stated margin, and it's otherwise too close to tell if one is within that margin. Signs are counted likewise. A percentage is null where the mean size is within the margin. Agreement between methods doesn't show that they're right.", "quantities": [{"quantity": "the threshold at 0 K of dissociative attachment, with the electron on what is lost, in eV", "methods_and_checks": ["A threshold is the least energy that an electron has to bring for the parts at rest, with no barrier or resonance calculated, and a negative one means that the step gives out energy. Single points in PySCF, in a triple-zeta basis with diffuse functions (quadruple zeta for CCSD(T)), on ωB97X-D3(BJ) structures, with a shared spin–orbit shift and, unless the value is vertical, zero-point energy. A member may never have been made. Each ion has the lowest form that any start reached. Other isomers weren't searched for, and may lie lower. Thresholds of attachment aren't checked against measurements."], "members": [{"member": "e⁻ + TiCpCl2 → TiCl2 + Cp⁻ (X = Cp)", "ωB97M-V": 2.16, "PBE0-D3(BJ)": 2.27, "r²SCAN-D4": 2.36, "B2GP-PLYP-D3(BJ)": 2.31, "CCSD(T)": 2.48}, {"member": "e⁻ + TiHCl2 → TiCl2 + H⁻ (X = H)", "ωB97M-V": 1.65, "PBE0-D3(BJ)": 1.75, "r²SCAN-D4": 1.82, "B2GP-PLYP-D3(BJ)": 1.83, "CCSD(T)": 1.79}, {"member": "e⁻ + TiMeCl2 → TiCl2 + CH3⁻ (X = Me)", "ωB97M-V": 2.42, "PBE0-D3(BJ)": 2.55, "r²SCAN-D4": 2.64, "B2GP-PLYP-D3(BJ)": 2.5, "CCSD(T)": 2.54}, {"member": "e⁻ + TiEtCl2 → TiCl2 + C2H5⁻ (X = Et)", "note": "TiEtCl2 has 1 further Ti–C contact at a bonding distance (2.44 Å) and 1 further Ti–H contact at a bonding distance (2.06 Å).", "ωB97M-V": 2.55, "PBE0-D3(BJ)": 2.71, "r²SCAN-D4": 2.82, "B2GP-PLYP-D3(BJ)": 2.66, "CCSD(T)": 2.73}, {"member": "e⁻ + TiFCl2 → TiCl2 + F⁻ (X = F)", "ωB97M-V": 2.64, "PBE0-D3(BJ)": 2.73, "r²SCAN-D4": 2.97, "B2GP-PLYP-D3(BJ)": 2.67, "CCSD(T)": 2.84}, {"member": "e⁻ + TiCl3 → TiCl2 + Cl⁻ (X = Cl)", "ωB97M-V": 0.8, "PBE0-D3(BJ)": 0.94, "r²SCAN-D4": 1.13, "B2GP-PLYP-D3(BJ)": 0.96, "CCSD(T)": 1.04}, {"member": "e⁻ + TiCl2Br → TiCl2 + Br⁻ (X = Br)", "ωB97M-V": 0.4, "PBE0-D3(BJ)": 0.55, "r²SCAN-D4": 0.73, "B2GP-PLYP-D3(BJ)": 0.6, "CCSD(T)": 0.62}, {"member": "e⁻ + TiCl2I → TiCl2 + I⁻ (X = I)", "ωB97M-V": -0.12, "PBE0-D3(BJ)": 0.07, "r²SCAN-D4": 0.22, "B2GP-PLYP-D3(BJ)": 0.16, "CCSD(T)": 0.11}, {"member": "e⁻ + TiCl2(NH2) → TiCl2 + NH2⁻ (X = NH2, amido)", "ωB97M-V": 3.12, "PBE0-D3(BJ)": 3.26, "r²SCAN-D4": 3.39, "B2GP-PLYP-D3(BJ)": 3.2, "CCSD(T)": 3.28}, {"member": "e⁻ + TiCl2(NMe2) → TiCl2 + NMe2⁻ (X = NMe2, dimethylamido)", "ωB97M-V": 2.88, "PBE0-D3(BJ)": 2.99, "r²SCAN-D4": 3.1, "B2GP-PLYP-D3(BJ)": 3.07, "CCSD(T)": 3.2}, {"member": "e⁻ + TiCl2(NEtMe) → TiCl2 + NEtMe⁻ (X = NEtMe, ethylmethylamido)", "ωB97M-V": 2.74, "PBE0-D3(BJ)": 2.86, "r²SCAN-D4": 2.96, "B2GP-PLYP-D3(BJ)": 2.94, "CCSD(T)": 3.07}, {"member": "e⁻ + TiCl2(NEt2) → TiCl2 + NEt2⁻ (X = NEt2, diethylamido)", "ωB97M-V": 2.64, "PBE0-D3(BJ)": 2.77, "r²SCAN-D4": 2.85, "B2GP-PLYP-D3(BJ)": 2.85}, {"member": "e⁻ + TiCl2(OH) → TiCl2 + OH⁻ (X = OH, hydroxo)", "ωB97M-V": 3.16, "PBE0-D3(BJ)": 3.26, "r²SCAN-D4": 3.42, "B2GP-PLYP-D3(BJ)": 3.22, "CCSD(T)": 3.33}, {"member": "e⁻ + TiCl2(OEt) → TiCl2 + OEt⁻ (X = OEt, ethoxo)", "ωB97M-V": 2.86, "PBE0-D3(BJ)": 2.93, "r²SCAN-D4": 3.07, "B2GP-PLYP-D3(BJ)": 3.02, "CCSD(T)": 3.14}, {"member": "e⁻ + TiCl2(OtBu) → TiCl2 + OtBu⁻ (X = OtBu, tert-butoxo)", "ωB97M-V": 2.81, "PBE0-D3(BJ)": 2.91, "r²SCAN-D4": 3.03, "B2GP-PLYP-D3(BJ)": 2.99}], "agreement": {"margin": 0.05, "all methods": {"on_each_member's_sign": {"agree": 14, "disagree": 1}, "on_each_pair's_order": {"agree": 97, "disagree": 1, "too_close_to_tell": 7}}, "PBE0-D3(BJ) against ωB97M-V": {"on_each_member's_sign": {"agree": 14, "disagree": 1}, "on_each_pair's_order": {"agree": 99, "disagree": 0, "too_close_to_tell": 6}, "mean_difference": 0.123, "mean_absolute_difference_as_percent_of_the_mean_size": 5.6, "mean_absolute_difference_in_changes_between_members_as_percent_of_their_mean_size": 3.2}, "r²SCAN-D4 against ωB97M-V": {"on_each_member's_sign": {"agree": 14, "disagree": 1}, "on_each_pair's_order": {"agree": 99, "disagree": 0, "too_close_to_tell": 6}, "mean_difference": 0.253, "mean_absolute_difference_as_percent_of_the_mean_size": 11.5, "mean_absolute_difference_in_changes_between_members_as_percent_of_their_mean_size": 5.8}, "B2GP-PLYP-D3(BJ) against ωB97M-V": {"on_each_member's_sign": {"agree": 14, "disagree": 1}, "on_each_pair's_order": {"agree": 99, "disagree": 0, "too_close_to_tell": 6}, "mean_difference": 0.151, "mean_absolute_difference_as_percent_of_the_mean_size": 6.9, "mean_absolute_difference_in_changes_between_members_as_percent_of_their_mean_size": 7.1}, "CCSD(T) against ωB97M-V": {"on_each_member's_sign": {"agree": 12, "disagree": 1}, "on_each_pair's_order": {"agree": 76, "disagree": 0, "too_close_to_tell": 2}, "mean_difference": 0.224, "mean_absolute_difference_as_percent_of_the_mean_size": 10.6, "mean_absolute_difference_in_changes_between_members_as_percent_of_their_mean_size": 7.0}}}]}